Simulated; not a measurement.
{"formula": "Cs2NaYAt6", "space_group": "Fm-3m", "property": "relaxed structure and formation energy", "method": {"name": "r²SCAN+rVV10", "program": "our DFT code", "known_error": "On compounds with a large volume per atom in our tests, it missed measured formation enthalpies by 0.06 eV per atom and volumes by 1.7% on average."}, "notes": ["A learned potential took the relaxation's first steps, and DFT finished it. No distortion of lower symmetry was looked for, except any that an order of spins or orbitals brings, so the crystal may be unstable against one.", "The values with spin–orbit coupling rest on a further run, with no atom moved. All the others leave it out. In our tests on six compounds, our DFT code and VASP differed by 0.01 eV per atom on average in the coupling's effect on the formation energy.", "The hull is built from a list of measured and predicted phases of these elements, in the same method. Most of those were relaxed by a learned potential and then loosely by DFT, which in a few left the potential's cell as it was.", "Our list of phases has no other structure of this formula, so none was compared.", "Nearly all the compounds of At from which the hull is built are copies of like elements' compounds, so a missing competing phase is likelier than usual.", "Spin–orbit coupling, left out unless a result names it, is strong in At. In our r²SCAN tests it raised four astatides' formation energies by 0.2 eV per At atom, lowered KAtF₄'s by as much, and narrowed the astatides' gaps by up to 0.9 eV.", "Astatine has no stable isotope, so this crystal is radioactive.", "The gap in r²SCAN+rVV10 is typically 20 to 30% too narrow, by our tests.", "With spin–orbit coupling a gap in r²SCAN+rVV10 is usually too narrow, so it needn't be nearer the real one than the gap without."], "values": {"formation_energy_eV_per_atom": -1.428, "energy_above_hull_meV_per_atom": 24, "band_gap_eV": 3.12, "gap_is_direct": true, "least_direct_gap_eV": 3.12, "density_g_per_cm3": 5.66, "volume_Å3_per_atom": 48.09, "magnetic_order": "none", "formation_energy_with_spin_orbit_eV_per_atom": -1.3, "band_gap_with_spin_orbit_eV": 2.52, "least_direct_gap_with_spin_orbit_eV": 2.52, "dimensions_of_bonding": 3, "is_polar": false, "nearest_neighbours_Å": {"Y–At": 3.08, "Na–At": 3.14, "Cs–At": 4.4}, "neighbours": {"Cs": "12 At at 4.40 Å [CsAt₁₂ cuboctahedron]", "Na": "6 At at 3.14 Å [NaAt₆ octahedron]", "Y": "6 At at 3.08 Å [YAt₆ octahedron]", "At": "1 Y at 3.08 Å, 1 Na at 3.14 Å and 4 Cs at 4.40 Å"}, "lowest_mixture_of_other_formulas": [{"formula": "Cs3Y2At9", "space_group": "P6_3/mmc", "share_of_atoms": 0.467, "formation_energy_eV_per_atom": -1.477, "structure_is_by_analogy": true}, {"formula": "Cs3YAt6", "space_group": "P4_2/m", "share_of_atoms": 0.333, "formation_energy_eV_per_atom": -1.531, "structure_is_by_analogy": true}, {"formula": "NaAt", "space_group": "Fm-3m", "share_of_atoms": 0.2, "formation_energy_eV_per_atom": -1.26, "structure_is_by_analogy": true}], "energy_above_that_mixture_meV_per_atom": 24}, "structure": {"cell": {"a": 12.436}, "sites": [["Cs", "8c", 0.25, 0.25, 0.25], ["Na", "4a", 0, 0, 0], ["Y", "4b", 0.5, 0.5, 0.5], ["At", "24e", 0.2522, 0, 0]], "relaxed_in": "r²SCAN+rVV10", "before_relaxation": {"source": "a guess, made by putting other elements into another crystal's structure, with its cell estimated from like compounds, by learned potentials and a fit to DFT's volumes", "space_group": "Fm-3m", "cell": {"a": 12.56}, "sites": [["Cs", "8c", 0.25, 0.25, 0.25], ["Na", "4a", 0, 0, 0], ["Y", "4b", 0.5, 0.5, 0.5], ["At", "24e", 0.2543, 0, 0]]}}, "notes_on_the_results": {"notes": ["The formation energy is relative to bcc Cs, bcc Na, hcp Y (ferromagnetic in r²SCAN+rVV10, unlike the real metal; the moments lower that metal by about 40 meV per Y atom) and solid At₂ (a calculated form, as the solid has never been made).", "The relaxed crystal is itself among the listed phases, one built by analogy with a form of Cs₂NaYI₆.", "No moments survive from a start with parallel spins.", "The band gap is direct, at Γ."]}, "run_times": {"relaxation_and_ground_state": ["The learned potential PET-MAD, first guess at the structure, which DFT may not use (10 atoms): 13 s on 4 vCPUs (AMD EPYC).", "Our DFT code, r²SCAN+rVV10 single point, 2 runs (10 atoms): 19 s (16 k-points) and 87 s (3×3×3 k-mesh, spin-polarised) on 4 vCPUs (Intel Xeon).", "Our DFT code, r²SCAN+rVV10 relaxation (10 atoms, 3×3×3 k-mesh, 16 steps): 6.6 min on 4 vCPUs (Intel Xeon).", "Our DFT code, r²SCAN+rVV10 relaxation (10 atoms, 5×5×5 k-mesh, 2 steps): 12 s on 16 vCPUs (Intel Xeon).", "Our DFT code, r²SCAN+rVV10 single point with band energies, 2 runs (10 atoms, 3×3×3 k-mesh): 37 s (bands at 2 k-points) and 41 s (bands at 22 k-points) on 4 vCPUs (Intel Xeon).", "Our DFT code, r²SCAN+rVV10+SOC single point with band energies, 2 runs (10 atoms, 16 k-points): 57 s (bands at 6 k-points) and 3.6 min (with a search for the band edges over many further k-points) on 16 vCPUs (Intel Xeon).", "Together these used 1.9 vCPU-hours."]}}